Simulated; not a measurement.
{"title": "Ordered monolayers of R–SH (R = 11-aminoundecyl) on bare rutile TiO₂(110)", "method": "Plane-wave PAW DFT in VASP 6.6.1, at 0 K with no vibrations. rev-vdW-DF2 relaxed the structures, and r²SCAN+rVV10, optB88-vdW and BEEF-vdW are single points on those. The three vdW-DFs use VASP's recommended PAW datasets at 500 eV, and r²SCAN+rVV10 harder ones at 600 eV. The single points have real-space projectors, a dipole correction and on a metal a finer mesh of k-points than the relaxations. Smearing is Gaussian, of 0.15 eV on a metal and otherwise 0.03, and energies are extrapolated to none. At each density, rigid molecules with extended chains were packed from random starts, the learned potential PET-MAD-S with D3 relaxed and varied the best of those, and DFT relaxed the lowest few. The free molecule is the lowest of up to four conformers, with its chain extended. A second search on the potential began from the lowest arrangements of the heads and their protons that it had found with ethyl tails.", "known_errors": "This kind of calculation missed our marks against measured monolayers, each of which was compared at its measured density, or else at the one with the lowest energy per molecule. For 33 layers the change of work function was off by 0.5 to 0.6 eV (69 to 87%, by the functional), mostly too negative, which is about as poor as guessing one value. Only 8 of those were measured from a clean face, and there rev-vdW-DF2 was off by 0.4 eV (56%). The tilts of 22 were off by 23° (109%), mostly too large. The thicknesses of 13 were off by 18%, and the densities of 18 by 19%, both mostly too small. The energies are unchecked. A second, harder search of 55 random layers found a packing over 0.1 eV lower for 3 of them, by up to 0.3 eV (16%). It moved their changes of work function, which depend strongly on the packing, by about 0.14 eV (12%) on average, and by up to 1.6 eV. Finer k-points moved 16 layers' energies by at most 0.02 eV (0.3% on average). The layer is a perfect crystal with at most three molecules in its cell, on a flat face. So small a cell can space the heads unevenly, which overstates a layer's crowding. A real layer has disordered chains, domains and pinholes, and may rebuild the face, as thiolates do on Cu, Ag and Au by binding adatoms. The search started from the stated form of the head, with acidic protons free to move, so another form may be lower. No barrier to forming the layer, or to its falling apart, was calculated. The energies leave out the entropy that a gas loses on binding, and any solvent, so they don't by themselves say which density forms. ", "face": {"name": "bare rutile TiO₂(110)", "made": "The slab was cut from the bulk crystal, with 3 trilayers, of which the lowest is held. Its back has split water, which stands in for the crystal below. It keeps the lattice constants of r²SCAN+rVV10, and was relaxed again in each layer's own cell.", "caveat": "Binding on this face swings with the number of layers. On the bare slab, split water is bound about 0.1 eV (8%) more strongly than the mean for six and seven layers, and NH₃ within 2% of it. The slab's highest filled level lies in its lower half, about 0.3 eV inside the upper half's gap."}, "molecule": {"formula": "C₁₁H₂₅NS", "smiles": "SCCCCCCCCCCCN", "R": "11-aminoundecyl"}, "equation": "R–SH → RS* + H*", "notation": "* marks what is on the face, and a negative energy is downhill from the clean face and the gas. The H* is on one of the face's anions. A tilt is from the face's normal, and the thickness runs from the clean face's highest atom to each molecule's highest, both other than H, and is averaged over the cell's molecules. The change of work function is that of the vacuum level over the face, against that under the slab. It leaves out band bending.", "layers": [{"molecules_per_nm²": 5.23, "area_per_molecule_Å²": 19.1, "molecules_in_the_cell": 2, "k_points": "3×3", "energy_of_the_equation_per_molecule_eV": {"rev-vdW-DF2": -1.6, "r²SCAN+rVV10": -1.68, "optB88-vdW": -2.07, "BEEF-vdW": -1.07}, "energy_per_area_in_rev-vdW-DF2_eV_per_nm²": -8.3, "change_of_work_function_eV": {"rev-vdW-DF2": -0.37, "r²SCAN+rVV10": -0.32, "optB88-vdW": -0.37, "BEEF-vdW": -0.31}, "tilt_of_each_tail_degrees": [27, 28], "thickness_Å": 15.5, "gauche_bonds_within_the_cell's_tails": 0, "each_molecule's_bonds_to_the_face_Å": ["S–Ti 2.39", "none"], "packings_relaxed_with_the_potential": 465, "DFT's_other_packings_above_it_eV_per_molecule": [0.01, 0.28], "notes_on_the_results": {"doubts": ["Not every molecule has a bond to the face, going by distances.", "Protons moved as it relaxed. In each cell the molecules have given 1 to the face, where by the equation they give 2. The values are of the relaxed structure."]}}, {"molecules_per_nm²": 3.49, "area_per_molecule_Å²": 28.7, "molecules_in_the_cell": 2, "k_points": "2×3", "energy_of_the_equation_per_molecule_eV": {"rev-vdW-DF2": -1.76, "r²SCAN+rVV10": -1.91, "optB88-vdW": -2.25, "BEEF-vdW": -1.03}, "energy_per_area_in_rev-vdW-DF2_eV_per_nm²": -6.1, "change_of_work_function_eV": {"rev-vdW-DF2": -1.33, "r²SCAN+rVV10": -1.33, "optB88-vdW": -1.33, "BEEF-vdW": -1.27}, "tilt_of_each_tail_degrees": [56, 55], "thickness_Å": 9.9, "gauche_bonds_within_the_cell's_tails": 0, "each_molecule's_bonds_to_the_face_Å": ["S–Ti 2.42", "S–Ti 2.73"], "packings_relaxed_with_the_potential": 458, "DFT's_other_packings_above_it_eV_per_molecule": [0.1, 0.15], "notes_on_the_results": {"doubts": ["Protons moved as it relaxed. In each cell the molecules have given 1 to the face, where by the equation they give 2. The values are of the relaxed structure."]}}, {"molecules_per_nm²": 2.61, "area_per_molecule_Å²": 38.3, "molecules_in_the_cell": 1, "k_points": "3×3", "energy_of_the_equation_per_molecule_eV": {"rev-vdW-DF2": -1.8, "r²SCAN+rVV10": -1.95, "optB88-vdW": -2.26, "BEEF-vdW": -1.15}, "energy_per_area_in_rev-vdW-DF2_eV_per_nm²": -4.7, "change_of_work_function_eV": {"rev-vdW-DF2": -1.43, "r²SCAN+rVV10": -1.4, "optB88-vdW": -1.43, "BEEF-vdW": -1.34}, "tilt_of_each_tail_degrees": [64], "thickness_Å": 7.7, "gauche_bonds_within_the_cell's_tails": 0, "each_molecule's_bonds_to_the_face_Å": ["S–Ti 2.41"], "packings_relaxed_with_the_potential": 224, "DFT's_other_packings_above_it_eV_per_molecule": [0.02, 0.02]}], "between_the_densities": {"molecules_per_nm²_with_the_lowest_energy_per_molecule": {"rev-vdW-DF2": 2.61, "r²SCAN+rVV10": 2.61, "optB88-vdW": 2.61, "BEEF-vdW": 2.61}, "one_density_is_within_0.05_eV_of_the_lowest_in_every_method": true, "energy_of_each_added_molecule_eV": {"from 2.61 to 3.49 per nm²": {"rev-vdW-DF2": -1.6, "r²SCAN+rVV10": -1.8, "optB88-vdW": -2.2, "BEEF-vdW": -0.7}, "from 3.49 to 5.23 per nm²": {"rev-vdW-DF2": -1.3, "r²SCAN+rVV10": -1.2, "optB88-vdW": -1.7, "BEEF-vdW": -1.1}}, "note": "An added molecule's energy is a small difference between two layers, which magnifies their errors several times."}, "structure_of_one_layer": {"molecules_per_nm²": 3.49, "cell_Å": [[-8.591, 1.743, 0.0], [1.449, -6.973, 0.0], [0.0, 0.0, 48.0]], "atoms_Å": ["O -8.49 1.58 1.39 held", "H -6.45 -4.73 1.00 held", "O -4.30 0.87 2.00 held", "H -3.32 -5.46 1.43 held", "Ti -4.76 -3.49 3.27 held", "Ti -1.66 -5.23 3.27 held", "O -1.94 0.15 3.27 held", "O -2.82 -3.64 3.27 held", "O -4.30 0.87 4.54 held", "O -8.58 1.75 5.30", "Ti -4.29 0.87 6.62", "Ti -3.59 -2.63 6.66", "O -2.40 -4.21 6.57", "O -0.89 -6.26 6.57", "O -8.56 1.70 7.81", "O -4.32 0.88 8.57", "Ti -8.59 1.76 9.59", "Ti -1.64 -5.22 10.02", "O -1.89 0.18 9.85", "O -2.81 -3.59 9.98", "O -4.28 0.87 11.12", "O -4.66 -3.65 1.39 held", "H -4.07 -2.98 1.00 held", "O -0.47 -4.36 2.00 held", "H -0.94 -3.72 1.43 held", "Ti -2.38 -1.74 3.27 held", "Ti 0.72 -3.49 3.27 held", "O -6.70 -3.33 3.27 held", "O -0.44 -1.90 3.27 held", "O -0.47 -4.36 4.54 held", "O -4.73 -3.47 5.32", "Ti -0.46 -4.36 6.61", "Ti -1.20 -0.90 6.42", "O -0.02 -2.46 6.54", "O -7.11 -2.78 6.58", "O -4.75 -3.51 7.89", "O -0.49 -4.31 8.54", "Ti -4.77 -3.48 10.02", "Ti -7.93 -1.77 9.88", "O -6.73 -3.35 9.85", "O -0.43 -1.84 10.01", "O -0.42 -4.36 11.10", "O -2.28 -1.90 1.39 held", "H -1.69 -1.24 1.00 held", "O -6.68 -0.87 2.00 held", "H -7.15 -0.23 1.43 held", "Ti 0.00 0.00 3.27 held", "Ti -5.49 0.00 3.27 held", "O -4.32 -1.59 3.27 held", "O -5.20 -5.38 3.27 held", "O -6.68 -0.87 4.54 held", "O -2.39 -1.76 5.32", "Ti -6.68 -0.85 6.68", "Ti -5.90 -4.31 6.51", "O -6.22 1.03 6.54", "O -4.72 -1.03 6.59", "O -2.35 -1.74 7.90", "O -6.69 -0.82 8.56", "Ti -2.36 -1.74 9.78", "Ti -5.42 0.07 9.93", "O -4.31 -1.60 10.00", "O -5.24 -5.37 10.04", "O -6.66 -0.92 11.20", "S -4.99 -3.33 12.42", "C -5.57 -4.91 13.18", "C -4.47 -5.55 14.03", "C -4.92 -6.87 14.66", "C -3.83 -7.56 15.48", "C -4.27 -8.89 16.09", "C -3.20 -9.59 16.93", "C -3.66 -10.90 17.55", "C -2.59 -11.58 18.40", "C -3.03 -12.90 19.03", "C -1.89 -13.60 19.78", "C -2.26 -14.92 20.43", "N -1.06 -15.55 20.99", "H -5.87 -5.59 12.37", "H -6.46 -4.66 13.78", "H -3.59 -5.74 13.38", "H -4.15 -4.85 14.82", "H -5.80 -6.69 15.31", "H -5.26 -7.56 13.87", "H -2.94 -7.73 14.84", "H -3.49 -6.88 16.29", "H -5.17 -8.73 16.72", "H -4.59 -9.57 15.27", "H -2.85 -8.91 17.73", "H -2.31 -9.78 16.29", "H -4.00 -11.59 16.76", "H -4.56 -10.71 18.18", "H -1.70 -11.77 17.76", "H -2.25 -10.89 19.19", "H -3.42 -13.58 18.25", "H -3.87 -12.71 19.73", "H -1.48 -12.92 20.55", "H -1.06 -13.78 19.07", "H -2.68 -15.61 19.67", "H -3.06 -14.75 21.18", "H -0.61 -14.91 21.66", "H -1.30 -16.41 21.51", "S -2.29 -1.15 12.45", "C -1.03 -2.13 13.35", "C -1.54 -3.44 13.92", "C -0.44 -4.17 14.69", "C -0.93 -5.46 15.35", "C 0.14 -6.13 16.21", "C -0.31 -7.44 16.84", "C 0.75 -8.10 17.72", "C 0.30 -9.42 18.35", "C 1.37 -10.08 19.22", "C 0.91 -11.40 19.83", "C 1.98 -12.12 20.64", "N 1.45 -13.38 21.20", "H -0.65 -1.48 14.15", "H -0.20 -2.31 12.64", "H -2.39 -3.23 14.60", "H -1.93 -4.08 13.11", "H 0.40 -4.39 14.00", "H -0.04 -3.49 15.47", "H -1.82 -5.24 15.97", "H -1.27 -6.16 14.56", "H 1.05 -6.31 15.61", "H 0.45 -5.43 17.01", "H -0.62 -8.15 16.04", "H -1.23 -7.27 17.44", "H 1.05 -7.39 18.52", "H 1.66 -8.27 17.12", "H -0.61 -9.24 18.97", "H -0.00 -10.12 17.55", "H 1.68 -9.39 20.02", "H 2.28 -10.26 18.60", "H 0.57 -12.08 19.01", "H 0.03 -11.23 20.47", "H 2.29 -11.48 21.49", "H 2.88 -12.27 20.01", "H 1.16 -14.01 20.45", "H 2.18 -13.87 21.72", "H -3.37 -1.87 12.88", "H -6.25 -1.60 11.81"]}, "run_times": ["rev-vdW-DF2 relaxation of a molecule in VASP, with the learned potential PET-MAD-S choosing the steps, 3 runs (38 atoms): 354 to 620 s each on 32 vCPUs (AMD EPYC, Intel Xeon).", "single points of a molecule in VASP, in rev-vdW-DF2, optB88-vdW, BEEF-vdW (38 atoms): 423 s on 32 vCPUs (AMD EPYC).", "single points of a molecule in VASP, in r²SCAN+rVV10 (38 atoms): 360 s on 32 vCPUs (AMD EPYC).", "search over packings with the learned potential PET-MAD-S and D3, 12 runs (60 to 139 atoms): 437 to 1,703 s each on 32 vCPUs (AMD EPYC, Intel Xeon).", "rev-vdW-DF2 relaxation in VASP, with the learned potential PET-MAD-S choosing the steps, 12 runs (63 to 139 atoms): 616 to 2,791 s each on 32 vCPUs (AMD EPYC, Intel Xeon).", "rev-vdW-DF2 relaxation in VASP, with the learned potential PET-MAD-S choosing the steps, 4 runs (42 atoms): 697 to 1,228 s each on 16 vCPUs (AMD EPYC, Intel Xeon).", "single points in VASP, in rev-vdW-DF2, optB88-vdW, BEEF-vdW, 4 runs (63 to 139 atoms): 504 to 754 s each on 32 vCPUs (AMD EPYC, Intel Xeon).", "single points in VASP, in r²SCAN+rVV10, 6 runs (42 to 139 atoms): 689 to 2,122 s each on 32 vCPUs (AMD EPYC, Intel Xeon).", "single points in VASP, in rev-vdW-DF2, with spin, 3 runs (80 to 139 atoms): 543 to 824 s each on 32 vCPUs (AMD EPYC, Intel Xeon).", "single points in VASP, in rev-vdW-DF2, optB88-vdW, BEEF-vdW, 2 runs (42 atoms): 888 to 928 s each on 16 vCPUs (AMD EPYC, Intel Xeon).", "search over packings with the learned potential PET-MAD-S and D3, 6 runs (51 to 80 atoms): 196 to 511 s each on 16 vCPUs (AMD EPYC, Intel Xeon)."]}